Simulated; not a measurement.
{"series": "Si in conducting borides, oxides and phosphides, between the sites", "what_changes": "the host", "about": "These values are gathered from the members' own records, and the series may have further members that aren't given here. A pair of members is compared in the methods that have both. The methods disagree on it if two put it in opposite orders, each by more than any stated margin, and it's otherwise too close to tell if one is within that margin. Signs are counted likewise. A percentage is null where the mean size is within the margin. Agreement between methods doesn't show that they're right.", "quantities": [{"quantity": "the solution energy from the guest's element, in eV", "methods_and_checks": [{"for": ["TiB₂", "ZrB₂", "NbB₂", "MoP", "HfB₂", "TaB₂", "IrO₂"], "about": "Calculated in the DFT code at 0 K, at r²SCAN's structures, which began from a learned potential's search. The other methods are single points. These solution energies haven't been checked against measurements."}, {"for": ["RuO₂"], "about": "The other methods are single points. These solution energies haven't been checked against measurements."}], "members": [{"member": "TiB₂", "note": "In its lowest form the guest has taken a host atom's site, and pushed that atom out. Its own record lists a doubt.", "r²SCAN": 8.54, "PBEsol": 8.18, "RPBE": 8.12, "optB86b-vdW": 8.22}, {"member": "ZrB₂", "note": "In its lowest form the guest has taken a host atom's site, and pushed that atom out. Its own record lists a doubt.", "r²SCAN": 7.37, "PBEsol": 7.29, "RPBE": 7.12, "optB86b-vdW": 7.23}, {"member": "NbB₂", "note": "In its lowest form the guest has taken a host atom's site, and pushed that atom out. Its own record lists a doubt.", "r²SCAN": 7.69, "PBEsol": 7.69, "RPBE": 7.44, "optB86b-vdW": 7.55}, {"member": "MoP", "r²SCAN": 4.69, "PBEsol": 4.64, "RPBE": 4.61, "optB86b-vdW": 4.75}, {"member": "RuO₂"}, {"member": "HfB₂", "note": "In its lowest form the guest has taken a host atom's site, and pushed that atom out. Its own record lists a doubt.", "r²SCAN": 8.57, "PBEsol": 8.39, "RPBE": 8.13, "optB86b-vdW": 8.31}, {"member": "TaB₂", "note": "In its lowest form the guest has taken a host atom's site, and pushed that atom out. Its own record lists a doubt.", "r²SCAN": 7.96, "PBEsol": 7.95, "RPBE": 7.58, "optB86b-vdW": 7.76}, {"member": "IrO₂", "r²SCAN": 0.33, "PBEsol": 1.05, "RPBE": 0.8, "optB86b-vdW": 0.92}]}, {"quantity": "the migration barrier as an interstitial, along the easiest direction, in eV", "methods_and_checks": [{"for": ["TiB₂", "ZrB₂", "NbB₂", "MoP", "TaB₂", "IrO₂"], "about": "Calculated in the DFT code at 0 K, at r²SCAN's structures, which began from a learned potential's search. The other methods are single points. Interstitials' barriers in compounds haven't been checked against measurements."}, {"for": ["RuO₂"], "about": "The other methods are single points. Interstitials' barriers in compounds haven't been checked against measurements."}], "members": [{"member": "TiB₂", "note": "In its lowest form the guest has taken a host atom's site, and pushed that atom out. Its own record lists a doubt.", "r²SCAN": 3.18, "PBEsol": 3.1, "RPBE": 3.01, "optB86b-vdW": 3.03}, {"member": "ZrB₂", "note": "In its lowest form the guest has taken a host atom's site, and pushed that atom out. Its own record lists a doubt.", "r²SCAN": 4.4, "PBEsol": 4.29, "RPBE": 4.19, "optB86b-vdW": 4.26}, {"member": "NbB₂", "note": "In its lowest form the guest has taken a host atom's site, and pushed that atom out. Its own record lists a doubt.", "r²SCAN": 3.55, "PBEsol": 3.36, "RPBE": 3.36, "optB86b-vdW": 3.36}, {"member": "MoP", "r²SCAN": 1.07, "PBEsol": 0.94, "RPBE": 0.84, "optB86b-vdW": 0.86}, {"member": "RuO₂"}, {"member": "TaB₂", "note": "In its lowest form the guest has taken a host atom's site, and pushed that atom out. Its own record lists a doubt.", "r²SCAN": 3.71, "PBEsol": 3.53, "RPBE": 3.5, "optB86b-vdW": 3.5}, {"member": "IrO₂", "r²SCAN": 1.03, "PBEsol": 0.92, "RPBE": 0.93, "optB86b-vdW": 0.96}]}]}